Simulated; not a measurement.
{"material": "amorphous Si₅₈Sr₂₃Ta₁₉ oxide", "family": "silicate, aluminate and oxynitride glasses", "design": {"Al": 0, "Mg": 0, "Sr": 23, "La": 0, "Y": 0, "Sc": 0, "Ta": 19, "Ti": 0, "nitrogen": 0}, "nominal_atomic_percent": {"Si": 20.24, "Sr": 8.03, "Ta": 6.63, "O": 65.1}, "method": "One small cell of this glass, which a learned potential quenched from the melt. r²SCAN in the DFT code relaxed the atoms without spin, in a cell whose volume the potential had set, and HSE06 was run on the result. A gap lies between a cell's highest filled and lowest empty levels at Γ, so tail and defect states count. The formation energy is from the elements' crystals and O₂ and N₂ molecules, with no correction. The quench is many orders of magnitude faster than any real melt's, and the glass has no hydrogen or pores, so a deposited film may be denser or lighter. This composition may crystallise or unmix when it is really melted.", "check_against_measurements": "None of these values has been checked against measurements.", "atoms_in_the_cell": {"O": 51, "Si": 17, "Sr": 7, "Ta": 4}, "shows_crystalline_order": false, "formation_energy_ev_per_atom": -3.061, "r2scan_gap_ev": 4.276, "hse06_gap_ev": 5.478, "relaxation": {"converged": true, "steps": 11, "energy_change_ev": -0.184, "largest_force_left_ev_per_angstrom": 0.037}, "structure_from_the_learned_potential": {"cubic_cell_side_angstrom": 10.595, "positions_angstrom": {"O": [[7.959, 2.117, 0.799], [5.672, 0.659, 5.115], [1.593, 10.507, 0.769], [10.202, 3.568, 1.047], [7.539, 3.736, 7.187], [6.11, 7.654, 9.294], [4.538, 8.373, 7.274], [5.857, 5.333, 5.715], [5.101, 9.98, 9.385], [2.116, 5.244, 4.014], [9.455, 8.786, 0.745], [3.215, 7.086, 5.356], [7.066, 8.931, 4.613], [7.365, 7.026, 0.921], [4.427, 5.247, 2.751], [6.654, 1.098, 8.23], [1.791, 8.137, 2.932], [1.921, 2.094, 9.922], [0.99, 10.363, 8.773], [4.141, 0.813, 7.361], [4.8, 7.789, 3.368], [3.182, 4.028, 8.507], [5.221, 2.926, 6.234], [8.714, 7.738, 3.082], [5.099, 10.363, 2.367], [9.819, 6.178, 1.288], [0.34, 5.8, 5.816], [3.781, 9.604, 5.047], [9.058, 3.369, 9.262], [3.444, 3.749, 0.613], [4.492, 1.931, 9.73], [8.018, 4.41, 2.234], [3.419, 7.901, 9.636], [10.1, 1.205, 10.371], [5.207, 5.679, 0.279], [8.606, 6.986, 5.579], [8.36, 1.083, 3.375], [10.21, 4.72, 3.485], [0.698, 0.797, 5.958], [1.362, 1.438, 3.409], [9.14, 10.365, 7.651], [3.148, 1.869, 5.195], [5.616, 2.452, 2.509], [7.296, 5.295, 9.431], [9.279, 5.568, 7.791], [9.709, 9.378, 5.037], [0.987, 3.319, 5.334], [1.937, 8.954, 6.723], [7.331, 3.336, 4.633], [2.739, 6.256, 1.346], [10.293, 7.906, 7.4]], "Si": [[6.511, 3.904, 5.922], [3.252, 3.033, 9.704], [8.58, 8.322, 4.634], [3.962, 5.19, 1.198], [8.27, 4.5, 8.419], [1.511, 1.793, 4.953], [9.598, 4.724, 2.009], [8.848, 7.499, 1.454], [4.53, 1.47, 5.939], [6.482, 6.408, 10.251], [0.723, 4.762, 4.632], [3.346, 8.495, 6.163], [5.145, 0.861, 8.665], [9.311, 2.604, 0.064], [9.79, 6.585, 6.667], [4.684, 8.448, 8.914], [1.071, 0.719, 10.086]], "Sr": [[10.565, 10.238, 2.755], [3.406, 1.486, 1.908], [3.48, 4.836, 6.357], [6.564, 6.04, 3.548], [1.483, 8.052, 0.236], [7.953, 10.257, 9.741], [8.011, 1.04, 5.96]], "Ta": [[0.218, 9.804, 7.052], [7.379, 2.534, 2.711], [3.036, 6.857, 3.32], [5.338, 9.586, 3.948]]}}, "structure_relaxed_by_dft": {"cubic_cell_side_angstrom": 10.595, "positions_angstrom": {"O": [[7.982, 2.165, 0.823], [5.595, 0.672, 5.106], [1.558, 10.478, 0.772], [10.197, 3.627, 1.019], [7.506, 3.739, 7.192], [6.056, 7.616, 9.247], [4.537, 8.424, 7.22], [5.84, 5.373, 5.782], [5.08, 9.949, 9.364], [2.183, 5.171, 4.056], [9.449, 8.822, 0.721], [3.212, 7.079, 5.365], [7.102, 8.962, 4.669], [7.352, 7.089, 0.875], [4.514, 5.18, 2.771], [6.651, 1.067, 8.23], [1.856, 8.037, 2.912], [1.96, 2.056, 9.933], [0.962, 10.365, 8.768], [4.125, 0.83, 7.376], [4.82, 7.766, 3.387], [3.235, 4.011, 8.566], [5.212, 2.942, 6.264], [8.682, 7.81, 3.048], [5.14, 10.298, 2.411], [9.81, 6.237, 1.284], [0.368, 5.799, 5.806], [3.699, 9.596, 4.965], [9.065, 3.368, 9.231], [3.485, 3.69, 0.66], [4.526, 1.885, 9.76], [8.024, 4.466, 2.243], [3.37, 7.86, 9.542], [10.107, 1.241, 10.378], [5.224, 5.643, 0.276], [8.646, 6.978, 5.513], [8.282, 1.102, 3.411], [10.258, 4.756, 3.449], [0.71, 0.794, 5.971], [1.371, 1.42, 3.42], [9.135, 10.376, 7.617], [3.114, 1.934, 5.243], [5.638, 2.368, 2.508], [7.334, 5.313, 9.438], [9.274, 5.56, 7.745], [9.753, 9.384, 5.025], [0.896, 3.294, 5.318], [1.931, 8.952, 6.717], [7.272, 3.399, 4.619], [2.811, 6.206, 1.374], [10.266, 7.924, 7.376]], "Si": [[6.473, 3.936, 5.935], [3.301, 2.993, 9.74], [8.607, 8.35, 4.618], [4.022, 5.128, 1.232], [8.263, 4.502, 8.404], [1.499, 1.796, 4.958], [9.594, 4.776, 1.99], [8.827, 7.549, 1.426], [4.498, 1.506, 5.96], [6.469, 6.411, 10.24], [0.749, 4.752, 4.628], [3.325, 8.508, 6.128], [5.142, 0.836, 8.662], [9.317, 2.64, 0.056], [9.805, 6.591, 6.632], [4.648, 8.435, 8.865], [1.068, 0.71, 10.086]], "Sr": [[10.441, 10.361, 2.696], [3.419, 1.386, 1.937], [3.477, 4.884, 6.456], [6.59, 6.039, 3.619], [1.523, 7.994, 0.289], [7.959, 10.238, 9.688], [7.944, 1.054, 5.991]], "Ta": [[0.217, 9.818, 7.041], [7.377, 2.565, 2.724], [3.088, 6.794, 3.341], [5.346, 9.56, 3.998]]}}, "run_times": ["a learned potential's quench at 7 K/ps in LAMMPS, 4 melts to a run, 4 runs (398 to 402 atoms): 2,687 to 4,129 s each on 4 vCPUs (AMD EPYC).", "a learned potential's quench of 6 small cells in LAMMPS (81 atoms): 220 s on 4 vCPUs (AMD EPYC).", "r²SCAN relaxation, 6 runs (79 to 81 atoms): 52 to 96 s each on 16 vCPUs (Intel Xeon).", "r²SCAN single point, 6 runs (79 to 81 atoms): 6 to 24 s each on 16 vCPUs (AMD EPYC, Intel Xeon).", "HSE06 single point, 6 runs (79 to 81 atoms): 14 to 35 s each on 16 vCPUs (AMD EPYC, Intel Xeon)."]}